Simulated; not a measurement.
{"property": "local vibrational modes of a defect", "host": "polar orthorhombic HfO₂", "formula": "HfO2", "defect": "N on a site of O paired with Zr on a site of Hf", "symbol": "N_O–Zr_Hf", "charge": "+3", "space_group_of_the_host": "Pca2_1", "series": ["Local modes of N on a site of O paired with another defect, in polar orthorhombic HfO₂", "Local modes of N_O–Zr_Hf in polar orthorhombic HfO₂, by charge", "Local modes of N_O–Zr_Hf(+3) across hosts"], "method": "Every value is calculated by DFT, and not measured, in the plane-wave PAW program VASP 6.6.1, and is in the meta-GGA r²SCAN unless it's under another method's name. The cell has 96 sites, on the lattice of r²SCAN in our DFT code, with one mean-value k-point, a cutoff of 500 eV and the PAW files Hf_sv_GW, N_GW_new, O_GW_new and Zr_sv_GW. Its charge has a uniform background, and its forces no correction for that. Each run began with a rough one in PBEsol, from neutral atoms, whose mismatch in charge can set off a BRMIX warning there. The form and spin that it starts from were the lowest at this charge in HSE06, in a search of many sites, shapes and spins in our DFT code, on an earlier build, in which this charge is stable for some Fermi levels. That leaves out states whose carrier spreads into the host's bands. Such a search misses a lower form in about 4% of cases. r²SCAN relaxed that start, and moved the light atom (N#1) by ±0.02 Å along three axes. The other force constants began as the perfect supercell's in r²SCAN, with guessed springs for new bonds. Those that a local mode needs were then calculated, by further moves along it, until at least 95% of it lay along calculated moves. That analysis is by our own code. To compare methods, the screened hybrid HSE06 and the GGAs PBEsol and RPBE were each set to relax the defect in that cell, and to move it there along the highest of those modes, up to three (only the highest of a degenerate set), allowing for a small change in their shape. All keep that one lattice. Each method's own would change its values. There is no dispersion term, spin–orbit coupling, temperature or zero-point expansion of the lattice.", "lab_check": "For modes of heavier atoms, r²SCAN passed a check against 45 measured lines in semiconductors, with none in an oxide. It found no mode for one. Its harmonic values of the rest were 2.0% off on average and 9% at worst, and its changes between defects in one host were 8% off, with the right sign in 269 of the 270 that were over 3%. HSE06 was about 2% off, and PBEsol and RPBE 3 to 4% too low. Over both H and heavier atoms, 45 isotope shifts were 4.6% off. Most of the measured lines were read in abstracts, reviews and tables, and no mode in a gap of the host's bands was among them.", "known_error": "In 95 defects in oxides, nitrides and other crystals with wide gaps, a cell of about twice this size changed local modes by 0.5% on average and 2.6% at most, but for one that relaxed otherwise. A 2×2×2 k-mesh changed those of about 120 defects by 0.2% on average and 3% at most. Harder PAW files at 950 eV changed 115 defects' modes by 0.5% on average and 7% at most. Moving every atom changed three defects' by at most 0.2%. A mode near a band's edge can count as local in one cell and not in another, and one can be missed if it's weakly localised, above all in a gap, or if it lies mostly on a displaced neighbour. Under 1,000 cm⁻¹ HSE06's values, which come from its forces, are now and then rough. ", "definitions": "A local mode here lies outside the perfect crystal's phonon bands (over 1% above their top, or in a gap and 2.5% clear of them), and has at least 30% of its kinetic energy on the light atoms and their neighbours. The defect's other atoms may have modes of their own, which are given apart, and only where they were calculated and lie over 2% above the bands. The point group is that of the atoms within about 3 Å of the defect, to 0.05 Å. Modes that it makes degenerate are given as one, at their mean, since the cell's shape and its k-points can split them, and can lower the point group too. Wavenumbers are harmonic unless they're called anharmonic, and are for each element's commonest isotope. Whether a mode shows in infrared absorption or Raman scattering isn't calculated. A light atom's force constants and own wavenumbers are with every other atom held, along its three principal axes, and aren't lines of a spectrum. Its quartiles are those of the wavenumbers among which its kinetic energy along that axis is shared once all atoms move. Inside the host's bands these are rough, since they rest mostly on the perfect crystal's force constants, and are no sharp lines. A small v is a vacancy.", "structure_in_r²SCAN": {"shape": "One Zr lies on a 7-fold site of Hf, with 6 O at 2.02 to 2.30 Å and 1 N at 2.17 Å. One N lies between the sites, with 2 O at 1.45 to 1.46 Å, 1 Zr at 2.17 Å and 2 Hf at 2.19 to 2.78 Å. A 3-fold site of O is empty, 2.29 Å from the Zr and 1.44 Å from the N. Those two atoms are 2.17 Å apart.", "point_group": "C1", "atoms_Å": {"N#1": "0.000 0.000 0.000", "O#2": "0.280 -0.190 -1.405", "O#3": "1.316 -0.048 0.632", "Zr#4": "-0.243 -1.446 1.594", "Hf#5": "-0.576 1.742 -1.194", "Hf#6": "2.191 -1.293 -1.111"}, "largest_force_left_eV/Å": 0.009}, "electrons_in_r²SCAN": {"net_spin_μB": 0, "least_gap_within_one_spin_at_the_k_point_eV": 3.86, "energies_of_other_net_spins_above_it_unrelaxed_eV": {"2 μB": 3.6}}, "top_of_the_host's_phonon_bands_in_r²SCAN": "786 cm⁻¹, from the force constants of a perfect cell of 144 sites. Those lack the long-range field of the longest longitudinal optical waves, which may lie higher, or in a gap. Without that field a gap among the optical bands can also close, and a mode in it then isn't listed.", "local_modes": [{"r²SCAN_wavenumber_cm⁻¹": 936, "degeneracy": 1, "lies": "19% above the host's phonon bands", "motion": "It mainly stretches O#2–N#1.", "shares_of_its_kinetic_energy": {"N#1": 0.62, "O#2": 0.27, "O#3": 0.09}, "moves_for_a_longest_of_1": {"N#1": "-0.63 -0.12 0.77", "O#2": "0.25 -0.14 -0.54", "O#3": "0.35 0.04 0.05"}, "changes_of_bonds_with_those_moves": {"N#1–O#2": 1.45, "N#1–O#3": 0.56, "N#1–Zr#4": -0.76, "N#1–Hf#5": 0.36, "N#1–Hf#6": 0.75}, "isotopes_in_r²SCAN": [{"change": "¹⁵N in place of ¹⁴N at N#1", "wavenumber_cm⁻¹": 916, "shift_cm⁻¹": -19.3}, {"change": "¹⁸O in place of ¹⁶O at O#2", "wavenumber_cm⁻¹": 922, "shift_cm⁻¹": -13.6}], "by_method_cm⁻¹": {"r²SCAN": 936, "HSE06": 1002, "PBEsol": 935, "RPBE": 912}, "methods'_range_as_%_of_their_mean": 9.4}, {"r²SCAN_wavenumber_cm⁻¹": 817, "degeneracy": 1, "lies": "4% above the host's phonon bands, but so near them that the longest longitudinal optical waves, which the cell lacks, may reach it", "motion": "It mainly stretches O#3–N#1.", "shares_of_its_kinetic_energy": {"N#1": 0.62, "O#3": 0.27}, "moves_for_a_longest_of_1": {"N#1": "-0.61 0.48 -0.63", "O#2": "0.04 0.02 0.10", "O#3": "0.56 0.07 0.23"}, "changes_of_bonds_with_those_moves": {"N#1–O#2": -0.52, "N#1–O#3": 1.44, "N#1–Zr#4": 0.76, "N#1–Hf#5": -0.91, "N#1–Hf#6": 0.45}, "isotopes_in_r²SCAN": [{"change": "¹⁵N in place of ¹⁴N at N#1", "wavenumber_cm⁻¹": 801, "shift_cm⁻¹": -16.2}, {"change": "¹⁸O in place of ¹⁶O at O#3", "wavenumber_cm⁻¹": 805, "shift_cm⁻¹": -11.9}], "by_method_cm⁻¹": {"r²SCAN": 817, "HSE06": 912, "PBEsol": 812, "RPBE": 795}, "methods'_range_as_%_of_their_mean": 14.1}], "light_atoms_in_r²SCAN": [{"atom": "N#1", "neighbours_Å": {"O#2": 1.445, "O#3": 1.46, "Zr#4": 2.166, "Hf#5": 2.189, "Hf#6": 2.776}, "principal_axes": [{"axis": "-0.36 -0.37 0.86", "force_constant_eV/Å²": 33.2, "own_wavenumber_cm⁻¹": 802, "quartiles_cm⁻¹": [620, 940, 940]}, {"axis": "0.86 -0.48 0.16", "force_constant_eV/Å²": 24.9, "own_wavenumber_cm⁻¹": 695, "quartiles_cm⁻¹": [430, 820, 820]}, {"axis": "0.36 0.80 0.49", "force_constant_eV/Å²": 11.6, "own_wavenumber_cm⁻¹": 474, "quartiles_cm⁻¹": [270, 520, 580]}]}], "bonds_by_method_Å": {"mean from N#1 to O#2 and O#3": {"r²SCAN": 1.453, "HSE06": 1.427, "PBEsol": 1.444, "RPBE": 1.461}}, "host_crystal": {"primitive_cell_Å": ["0.0000 5.0301 0.0000", "0.0000 0.0000 5.0588", "5.2461 0.0000 0.0000"], "supercell_matrices": {"96 sites": [[0, 0, 2], [1, 2, 0], [-2, 0, 1]]}}, "run_times": ["r²SCAN relaxation, force constants and local modes, in VASP, in the small cell (96 atoms): 2,847 s on 16 vCPUs (AMD EPYC).", "HSE06 relaxation and displacements, in VASP, in the small cell (96 atoms): 8,759 s on 32 vCPUs (Intel Xeon).", "PBEsol relaxation and displacements, in VASP, in the small cell (96 atoms): 659 s on 16 vCPUs (Intel Xeon).", "RPBE relaxation and displacements, in VASP, in the small cell (96 atoms): 903 s on 16 vCPUs (AMD EPYC).", "r²SCAN single point at another spin, in VASP, in the small cell (96 atoms): 180 s on 32 vCPUs (AMD EPYC)."]}